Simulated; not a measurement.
{"formula": "BiIrF8", "space_group": "P2_1/m", "property": "Bader charges", "method": {"name": "r²SCAN+rVV10, with Bader's analysis of the density", "program": "our DFT code", "known_error": "In our tests on over 100 crystals, our DFT code's and VASP's mean charges of an element differed by 0.01 e in the median, and by about 0.3 e at most, in perchlorates, where our DFT code's match a calculation with all the electrons."}, "notes": ["Sites are numbered by element in the order of the structure's list, and are given only where an element's atoms differ by 0.05 e or more.", "A Bader charge is not an oxidation state: in a salt it's usually smaller, and in an alloy it also counts how the atoms share the space.", "Our own script averages the atoms' charges, and gives any maximum of the density on a bond between two like atoms of a non-metal or metalloid to those atoms.", "The values leave out spin–orbit coupling.", "The remaining notes are on the crystal's structure and ground state.", "Without a U, the gap in r²SCAN+rVV10 of a compound with moments on an open d shell can be several times too narrow.", "The magnetic orders were compared without spin–orbit coupling, which is strong on Ir, and can change which is lowest.", "r²SCAN+rVV10 can choose the wrong magnetic order, or give one to a crystal that really has none."], "values": {"mean_charges_e": {"Bi": 2.3, "Ir": 2.52, "F": -0.6}, "charges_of_unlike_sites_e": {"F1": -0.5, "F2": -0.57, "F3": -0.62, "F4": -0.64, "F5": -0.73, "F6": -0.52}, "mean_basin_volumes_Å3": {"Bi": 16.2, "Ir": 10.9, "F": 14.4}}, "structure": {"cell": {"a": 6.268, "b": 6.779, "c": 7.02, "beta": 106.42}, "sites": [["Bi", "2e", 0.0719, 0.25, 0.4335], ["Ir", "2e", 0.6986, 0.25, 0.8106], ["F", "2e", 0.445, 0.25, 0.8993], ["F", "2e", 0.5038, 0.25, 0.5486], ["F", "2e", 0.8947, 0.25, 0.0759], ["F", "2e", 0.9732, 0.25, 0.729], ["F", "4f", 0.1996, 0.5368, 0.6063], ["F", "4f", 0.2906, 0.0229, 0.1928]], "relaxed_in": "r²SCAN+rVV10", "starting_structure": "a guess, made by putting other elements into another crystal's structure, and relaxing or resizing it with learned potentials"}, "ground_state": {"method": "r²SCAN+rVV10", "program": "our DFT code", "energy_above_hull_meV_per_atom": 8, "magnetic_order": "antiferromagnetic"}, "run_times": {"this_property": ["Our DFT code, r²SCAN+rVV10 single point with Bader charges (20 atoms, 150 k-points, spin-polarised): 63 s on 16 vCPUs (AMD EPYC)."]}}